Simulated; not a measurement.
{"property": "local vibrational modes of a defect", "host": "Hf₀.₅Zr₀.₅O₂ in hafnia's polar orthorhombic form, with Hf and Zr in alternate (001) planes", "formula": "HfZrO4", "defect": "Mg on a site of Hf paired with Si on a site of Hf", "symbol": "Mg_Hf–Si_Hf", "charge": "-2", "space_group_of_the_host": "Pc", "series": ["Local modes of Si on a site of Hf paired with another defect, in Hf₀.₅Zr₀.₅O₂ in hafnia's polar orthorhombic form, with Hf and Zr in alternate (001) planes", "Local modes of Mg_Hf–Si_Hf in Hf₀.₅Zr₀.₅O₂ in hafnia's polar orthorhombic form, with Hf and Zr in alternate (001) planes, by charge", "Local modes of Mg_Hf–Si_Hf(-2) across hosts"], "method": "Every value is calculated by DFT, and not measured, in the plane-wave PAW program VASP 6.6.1, and is in the meta-GGA r²SCAN unless it's under another method's name. The cell has 96 sites, on the lattice of r²SCAN in our DFT code, with one mean-value k-point, a cutoff of 500 eV and the PAW files Hf_sv_GW, Mg, O_GW_new, Si and Zr_sv_GW. Its charge has a uniform background, and its forces no correction for that. Each run began with a rough one in PBEsol, from neutral atoms, whose mismatch in charge can set off a BRMIX warning there. The form and spin that it starts from were the lowest at this charge in HSE06, in a search of many sites, shapes and spins in our DFT code, on an earlier build, in which this charge is stable for some Fermi levels. That leaves out states whose carrier spreads into the host's bands. Such a search misses a lower form in about 4% of cases. r²SCAN relaxed that start, and moved the light atom (Si#1) by ±0.02 Å along three axes. The other force constants began as the perfect supercell's in r²SCAN, with guessed springs for new bonds. Those that a local mode needs were then calculated, by further moves along it, until at least 95% of it lay along calculated moves. That analysis is by our own code. To compare methods, the screened hybrid HSE06 and the GGAs PBEsol and RPBE were each set to relax the defect in that cell, and to move it there along the highest of those modes, up to three (only the highest of a degenerate set), allowing for a small change in their shape. All keep that one lattice. Each method's own would change its values. There is no dispersion term, spin–orbit coupling, temperature or zero-point expansion of the lattice.", "lab_check": "For modes of heavier atoms, r²SCAN passed a check against 45 measured lines in semiconductors, with none in an oxide. It found no mode for one. Its harmonic values of the rest were 2.0% off on average and 9% at worst, and its changes between defects in one host were 8% off, with the right sign in 269 of the 270 that were over 3%. HSE06 was about 2% off, and PBEsol and RPBE 3 to 4% too low. Over both H and heavier atoms, 45 isotope shifts were 4.6% off. Most of the measured lines were read in abstracts, reviews and tables, and no mode in a gap of the host's bands was among them.", "known_error": "In 95 defects in oxides, nitrides and other crystals with wide gaps, a cell of about twice this size changed local modes by 0.5% on average and 2.6% at most, but for one that relaxed otherwise. A 2×2×2 k-mesh changed those of about 120 defects by 0.2% on average and 3% at most. Harder PAW files at 950 eV changed 115 defects' modes by 0.5% on average and 7% at most. Moving every atom changed three defects' by at most 0.2%. A mode near a band's edge can count as local in one cell and not in another, and one can be missed if it's weakly localised, above all in a gap, or if it lies mostly on a displaced neighbour. Under 1,000 cm⁻¹ HSE06's values, which come from its forces, are now and then rough. ", "definitions": "A local mode here lies outside the perfect crystal's phonon bands (over 1% above their top, or in a gap and 2.5% clear of them), and has at least 30% of its kinetic energy on the light atoms and their neighbours. The defect's other atoms may have modes of their own, which are given apart, and only where they were calculated and lie over 2% above the bands. The point group is that of the atoms within about 3 Å of the defect, to 0.05 Å. Modes that it makes degenerate are given as one, at their mean, since the cell's shape and its k-points can split them, and can lower the point group too. Wavenumbers are harmonic unless they're called anharmonic, and are for each element's commonest isotope. Whether a mode shows in infrared absorption or Raman scattering isn't calculated. A light atom's force constants and own wavenumbers are with every other atom held, along its three principal axes, and aren't lines of a spectrum. Its quartiles are those of the wavenumbers among which its kinetic energy along that axis is shared once all atoms move. Inside the host's bands these are rough, since they rest mostly on the perfect crystal's force constants, and are no sharp lines. A small v is a vacancy.", "structure_in_r²SCAN": {"shape": "One Mg lies on a 7-fold site of Hf, with 7 O at 2.03 to 2.40 Å and 1 Si at 2.92 Å. One Si lies between the sites, with 4 O at 1.60 to 1.69 Å, 1 Mg at 2.92 Å and 1 Zr at 2.92 Å. A 7-fold site of Hf is empty, 3.89 Å from the Mg and 1.32 Å from the Si. Those two atoms are 2.92 Å apart.", "point_group": "C1", "atoms_Å": {"Si#1": "0.000 0.000 0.000", "O#2": "-0.044 -0.724 -1.424", "O#3": "1.280 -0.355 0.968", "O#4": "-0.528 1.518 0.385", "O#5": "-1.141 -0.858 0.904", "Zr#6": "0.531 -2.156 1.890", "Mg#7": "-1.944 -2.035 -0.771"}, "largest_force_left_eV/Å": 0.005}, "electrons_in_r²SCAN": {"net_spin_μB": 0, "least_gap_within_one_spin_at_the_k_point_eV": 4.32, "energies_of_other_net_spins_above_it_unrelaxed_eV": {"2 μB": 4.53}}, "top_of_the_host's_phonon_bands_in_r²SCAN": "784 cm⁻¹, from the force constants of a perfect cell of 144 sites. Those lack the long-range field of the longest longitudinal optical waves, which may lie higher, or in a gap. Without that field a gap among the optical bands can also close, and a mode in it then isn't listed.", "local_modes": [{"r²SCAN_wavenumber_cm⁻¹": 1001, "degeneracy": 1, "lies": "28% above the host's phonon bands", "motion": "It mainly stretches O#2–Si#1.", "shares_of_its_kinetic_energy": {"O#2": 0.48, "Si#1": 0.43, "O#4": 0.04}, "moves_for_a_longest_of_1": {"Si#1": "0.03 0.36 0.61", "O#2": "0.02 -0.44 -0.90", "O#3": "-0.16 0.01 -0.11", "O#4": "0.08 -0.27 -0.07"}, "changes_of_bonds_with_those_moves": {"Si#1–O#2": 1.71, "Si#1–O#3": -0.49, "Si#1–O#4": -0.75, "Si#1–O#5": -0.14, "Si#1–Zr#6": -0.14, "Si#1–Mg#7": 0.44}, "isotopes_in_r²SCAN": [{"change": "³⁰Si in place of ²⁸Si at Si#1", "wavenumber_cm⁻¹": 987, "shift_cm⁻¹": -14.1}, {"change": "¹⁸O in place of ¹⁶O at O#2", "wavenumber_cm⁻¹": 975, "shift_cm⁻¹": -25.6}], "by_method_cm⁻¹": {"r²SCAN": 1001, "HSE06": 1006, "PBEsol": 971, "RPBE": 989}, "methods'_range_as_%_of_their_mean": 3.5}, {"r²SCAN_wavenumber_cm⁻¹": 889, "degeneracy": 1, "lies": "13% above the host's phonon bands", "shares_of_its_kinetic_energy": {"O#3": 0.44, "Si#1": 0.35, "O#4": 0.13}, "moves_for_a_longest_of_1": {"Si#1": "-0.48 0.41 -0.25", "O#2": "0.02 -0.05 -0.05", "O#3": "0.85 -0.15 0.51", "O#4": "0.18 -0.50 -0.07", "O#5": "-0.09 -0.06 0.06"}, "changes_of_bonds_with_those_moves": {"Si#1–O#3": 1.6, "Si#1–O#4": -1.0, "Si#1–O#5": 0.14, "Si#1–Zr#6": 0.56, "Si#1–Mg#7": -0.11}, "isotopes_in_r²SCAN": [{"change": "³⁰Si in place of ²⁸Si at Si#1", "wavenumber_cm⁻¹": 878, "shift_cm⁻¹": -10.3}, {"change": "¹⁸O in place of ¹⁶O at O#3", "wavenumber_cm⁻¹": 872, "shift_cm⁻¹": -16.2}], "by_method_cm⁻¹": {"r²SCAN": 889, "HSE06": 900, "PBEsol": 860, "RPBE": 866}, "methods'_range_as_%_of_their_mean": 4.5}, {"r²SCAN_wavenumber_cm⁻¹": 846, "degeneracy": 1, "lies": "8% above the host's phonon bands", "motion": "It's mostly a motion of other atoms, with under a tenth of its kinetic energy on Si#1.", "shares_of_its_kinetic_energy": {"O#4": 0.45, "O#3": 0.2, "O#2": 0.17, "O#5": 0.08, "Si#1": 0.04}, "moves_for_a_longest_of_1": {"Si#1": "-0.01 -0.23 -0.03", "O#2": "0.03 -0.24 -0.57", "O#3": "0.57 -0.07 0.33", "O#4": "-0.28 0.95 0.15", "O#5": "-0.32 -0.15 0.22"}, "changes_of_bonds_with_those_moves": {"Si#1–O#2": 0.48, "Si#1–O#3": 0.63, "Si#1–O#4": 1.21, "Si#1–O#5": 0.3, "Si#1–Zr#6": -0.18, "Si#1–Mg#7": -0.22}, "isotopes_in_r²SCAN": [{"change": "³⁰Si in place of ²⁸Si at Si#1", "wavenumber_cm⁻¹": 845, "shift_cm⁻¹": -1.3}, {"change": "¹⁸O in place of ¹⁶O at O#4", "wavenumber_cm⁻¹": 823, "shift_cm⁻¹": -23.1}], "by_method_cm⁻¹": {"r²SCAN": 846, "HSE06": 854, "PBEsol": 814, "RPBE": 826}, "methods'_range_as_%_of_their_mean": 4.9}], "light_atoms_in_r²SCAN": [{"atom": "Si#1", "neighbours_Å": {"O#2": 1.599, "O#3": 1.644, "O#4": 1.653, "O#5": 1.69, "Zr#6": 2.915, "Mg#7": 2.918}, "principal_axes": [{"axis": "0.01 0.55 0.84", "force_constant_eV/Å²": 54.5, "own_wavenumber_cm⁻¹": 728, "quartiles_cm⁻¹": [350, 580, 1000]}, {"axis": "-0.64 0.65 -0.42", "force_constant_eV/Å²": 41.0, "own_wavenumber_cm⁻¹": 631, "quartiles_cm⁻¹": [340, 520, 890]}, {"axis": "0.77 0.53 -0.35", "force_constant_eV/Å²": 29.4, "own_wavenumber_cm⁻¹": 535, "quartiles_cm⁻¹": [250, 450, 770]}]}], "bonds_by_method_Å": {"mean from Si#1 to O#2, O#3 and O#4": {"r²SCAN": 1.632, "HSE06": 1.63, "PBEsol": 1.644, "RPBE": 1.642}}, "host_crystal": {"primitive_cell_Å": ["0.0000 5.0511 0.0000", "-0.0077 0.0000 5.0781", "5.2654 0.0000 -0.0080"], "supercell_matrices": {"96 sites": [[0, 0, 2], [1, 2, 0], [-2, 0, 1]]}}, "run_times": ["r²SCAN relaxation, force constants and local modes, in VASP, in the small cell (96 atoms): 8,586 s on 16 vCPUs (AMD EPYC).", "HSE06 relaxation and displacements, in VASP, in the small cell (96 atoms): 8,387 s on 32 vCPUs (Intel Xeon).", "PBEsol relaxation and displacements, in VASP, in the small cell (96 atoms): 1,055 s on 16 vCPUs (AMD EPYC).", "RPBE relaxation and displacements, in VASP, in the small cell (96 atoms): 1,298 s on 16 vCPUs (Intel Xeon).", "r²SCAN single point at another spin, in VASP, in the small cell (96 atoms): 538 s on 16 vCPUs (AMD EPYC)."]}